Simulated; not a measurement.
{"formula": "MnPd12Au5", "space_group": "C2/m", "property": "Bader charges", "method": {"name": "r²SCAN, with Bader's analysis of the density", "program": "our DFT code", "known_error": "In our tests on over 100 crystals, our DFT code's and VASP's mean charges of an element differed by 0.01 e in the median, and by about 0.3 e at most, in perchlorates, where our DFT code's match a calculation with all the electrons."}, "notes": ["Sites are numbered by element in the order of the structure's list, and are given only where an element's atoms differ by 0.05 e or more.", "A Bader charge is not an oxidation state: in a salt it's usually smaller, and in an alloy it also counts how the atoms share the space.", "Our own script averages the atoms' charges, and gives any maximum of the density on a bond between two like atoms of a non-metal or metalloid to those atoms.", "Electrons between the atoms, as in an electride, count as an atom's unless the density has a maximum there.", "The values leave out spin–orbit coupling.", "The remaining notes are on the crystal's structure and ground state.", "r²SCAN can give a metal moments that are too large, or that the real one lacks, and can choose the wrong order."], "structure": {"cell": {"a": 14.565, "b": 8.418, "c": 4.862, "beta": 109.38}, "sites": [["Mn", "2a", 0, 0, 0], ["Pd", "4g", 0, 0.3283, 0], ["Pd", "4h", 0, 0.1644, 0.5], ["Pd", "8j", 0.164, 0.1653, 0.9966], ["Pd", "8j", 0.1671, 0.3318, 0.5015], ["Au", "2d", 0, 0.5, 0.5], ["Au", "4i", 0.1646, 0, 0.4927], ["Au", "4i", 0.333, 0, 0.998]], "relaxed_in": "r²SCAN", "starting_structure": "a guess, made by putting other elements into another crystal's structure, and relaxing or resizing it with learned potentials"}, "values": {"mean_charges_e": {"Mn": 1.02, "Pd": -0.02, "Au": -0.16}, "charges_of_unlike_sites_e": {"Pd1": -0.04, "Pd2": -0.1, "Pd3": -0.03, "Pd4": 0.05, "Au1": -0.12, "Au2": -0.21, "Au3": -0.13}, "mean_basin_volumes_Å3": {"Mn": 10.8, "Pd": 15.3, "Au": 17.3}}, "ground_state": {"method": "r²SCAN", "program": "our DFT code", "energy_above_hull_meV_per_atom": 7, "magnetic_order": "ferromagnetic"}, "run_times": {"this_property": ["Our DFT code, r²SCAN single point with Bader charges (18 atoms, 768 k-points, spin-polarised): 7.8 min on 16 vCPUs (Intel Xeon)."]}}